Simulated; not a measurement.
{"series": "The 180° wall on (010), with the tetragonal pattern reversed and the polar layers in register, which is locally Pbca, moving so that each oxygen stays within its own tetrahedron of cations, in bulk HfO₂ that is strained across its polar axis", "what_changes": "the biaxial strain", "about": "These values are gathered from the members' own records, and the series may have further members that aren't given here. A pair of members is compared in the methods that have both. The methods disagree on it if two put it in opposite orders, each by more than any stated margin, and it's otherwise too close to tell if one is within that margin. Signs are counted likewise. A percentage is null where the mean size is within the margin. Agreement between methods doesn't show that they're right.", "quantities": [{"quantity": "the wall's energy, in mJ/m²", "methods_and_checks": ["Plane-wave PAW DFT at 0 K in the DFT code. r²SCAN+rVV10, r²SCAN and PBEsol each have their own structures, and the LDA and HSE06 are single points on the first's, scaled to their own lattices. No directly measured wall energy was found to check these against."], "members": [{"member": "−3%", "r²SCAN+rVV10": -100.6, "r²SCAN": -91.5, "PBEsol": -88.7, "LDA": -94.7, "HSE06": -84.3}, {"member": "−2%", "r²SCAN+rVV10": -78.9, "r²SCAN": -69.7, "PBEsol": -68.4, "LDA": -74.1, "HSE06": -62.6}, {"member": "−1%", "r²SCAN+rVV10": -58.6, "r²SCAN": -48.9, "PBEsol": -49.8, "LDA": -55.9, "HSE06": -41.9}, {"member": "0%", "r²SCAN+rVV10": -38.5, "r²SCAN": -27.4, "PBEsol": -31.4, "LDA": -39.1, "HSE06": -20.8}, {"member": "+1%", "r²SCAN+rVV10": -16.8, "r²SCAN": -3.2, "PBEsol": -11.7, "LDA": -22.4, "HSE06": 3.2}, {"member": "+2%", "r²SCAN+rVV10": 9.4, "r²SCAN": 27.7, "PBEsol": 11.9, "LDA": -4.2, "HSE06": 34.0}], "agreement": {"margin": 2.0, "all methods": {"on_each_member's_sign": {"agree": 4, "disagree": 2}, "on_each_pair's_order": {"agree": 15, "disagree": 0}}, "r²SCAN against r²SCAN+rVV10": {"on_each_member's_sign": {"agree": 6, "disagree": 0}, "on_each_pair's_order": {"agree": 15, "disagree": 0}, "mean_difference": 11.8, "mean_absolute_difference_as_percent_of_the_mean_size": 23.4, "mean_absolute_difference_in_changes_between_members_as_percent_of_their_mean_size": 8.0}, "PBEsol against r²SCAN+rVV10": {"on_each_member's_sign": {"agree": 6, "disagree": 0}, "on_each_pair's_order": {"agree": 15, "disagree": 0}, "mean_difference": 7.65, "mean_absolute_difference_as_percent_of_the_mean_size": 15.2, "mean_absolute_difference_in_changes_between_members_as_percent_of_their_mean_size": 8.6}, "LDA against r²SCAN+rVV10": {"on_each_member's_sign": {"agree": 5, "disagree": 1}, "on_each_pair's_order": {"agree": 15, "disagree": 0}, "mean_difference": -1.07, "mean_absolute_difference_as_percent_of_the_mean_size": 11.0, "mean_absolute_difference_in_changes_between_members_as_percent_of_their_mean_size": 17.5}, "HSE06 against r²SCAN+rVV10": {"on_each_member's_sign": {"agree": 5, "disagree": 1}, "on_each_pair's_order": {"agree": 15, "disagree": 0}, "mean_difference": 18.6, "mean_absolute_difference_as_percent_of_the_mean_size": 36.9, "mean_absolute_difference_in_changes_between_members_as_percent_of_their_mean_size": 7.1}}}, {"quantity": "the barrier to one step of the whole wall, in mJ/m²", "methods_and_checks": ["Plane-wave PAW DFT at 0 K in the DFT code. r²SCAN+rVV10, r²SCAN and PBEsol each have their own structures, and the LDA and HSE06 are single points on the first's, scaled to their own lattices. These barriers are for a periodic cell, and none has been checked against a measurement. In AlN eight defects' effects on one changed by 100% of their mean size, on average, in a cell of twice the area."], "members": [{"member": "−3%", "note": "The barrier counts from the wall's own form, and a band can pass a monoclinic layer that lies lower than its images show.", "r²SCAN+rVV10": 483.4, "r²SCAN": 470.5, "PBEsol": 435.2, "LDA": 440.3, "HSE06": 436.9}, {"member": "−2%", "note": "The barrier counts from the wall's own form, and a band can pass a monoclinic layer that lies lower than its images show.", "r²SCAN+rVV10": 520.8, "r²SCAN": 505.1, "PBEsol": 470.0, "LDA": 481.4, "HSE06": 469.6}, {"member": "−1%", "note": "The barrier counts from the wall's own form, and a band can pass a monoclinic layer that lies lower than its images show.", "r²SCAN+rVV10": 563.0, "r²SCAN": 544.6, "PBEsol": 510.3, "LDA": 527.7, "HSE06": 506.8}, {"member": "0%", "note": "In PBEsol: The band passes a form that lies at least 26 meV below both its ends (3% of its height), which the values leave out. The barrier counts from the wall's own form, and a band can pass a monoclinic layer that lies lower than its images show.", "r²SCAN+rVV10": 607.5, "r²SCAN": 585.8, "PBEsol": 571.3, "LDA": 576.7, "HSE06": 546.4}, {"member": "+1%", "note": "The barrier counts from the wall's own form, and a band can pass a monoclinic layer that lies lower than its images show.", "r²SCAN+rVV10": 664.1, "r²SCAN": 641.3, "PBEsol": 595.2, "LDA": 635.3, "HSE06": 602.0}, {"member": "+2%", "note": "LDA and HSE06 may have a lower path of their own. The barrier counts from the wall's own form, and a band can pass a monoclinic layer that lies lower than its images show.", "r²SCAN+rVV10": 648.3, "r²SCAN": 555.2, "PBEsol": 578.0, "HSE06": 523.5}]}]}